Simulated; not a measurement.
{"material": "P-4m2 InGaSb₂(100) [zincblende (110)] on R-3c LaAlO₃(10-14)", "family": "junctions of semiconductors and insulators", "design": {"substrate": "LaAlO3", "film": "InGaSb2", "fit": 1}, "method": "One abrupt interface between two stoichiometric slabs in vacuum, at 0 K, with the film strained to the substrate. Indices are on the axes of each space group's standard setting. Each crystal was relaxed beforehand in r²SCAN+rVV10 in VASP. The learned potential PET-MAD ranked its faces and endings, and with D3 chose the arrangement, and but for magnetic metals and some other magnets set the film's thinning and inner displacements and each slab's far face, which DFT holds as they are. r²SCAN+rVV10 in our DFT code (PAW, 480 eV, dipole correction) relaxed up to 6 Å on each side of the interface, and the same atoms of each slab alone, for up to three pairs of endings. The values are those of the pair with the highest work of separation less the cost of its two cuts, which is the potential's less what the bare slabs gain in DFT. Band edges are those of the unstrained bulk crystals in HSE06, plus any spin–orbit shift from r²SCAN in VASP, lined up by the atoms' potentials in each slab's middle, and followed to the interface along any field there.", "check_against_measurements": {"summary": "The valence offsets were compared with published measurements on 103 pairs, whatever face was measured, and the conduction offsets on 40, many of them derived from measured gaps. They were 0.91 and 0.93 eV off (root mean square). Half of the valence offsets were within 0.38 eV, but 19 missed by over 1 eV, and the worst by 3.9 eV. Sorted afterwards, those with a face that is said to be made neutral by a partly filled plane, or with a warning of a field, did no better than predicting no change, and those with a gap of over 6 eV were about 1.2 eV off. The work and the dipole are unchecked. About a fifth of the library was added after this comparison: most of its magnets, ordered alloys and semimetals, every crystal of over 24 atoms, and those with Pr, Nd or a noble gas.", "properties": {"valence offset": {"bar": "missed, with a mean error in a change of 0.92 eV, against a bar of 0.35 and 1.76 for predicting no change", "least_change_taken_as_resolved": "0.95 eV"}, "conduction offset": {"bar": "missed, with a mean error in a change of 0.70 eV, against a bar of 0.35 and 1.42 for predicting no change", "least_change_taken_as_resolved": "0.95 eV"}}}, "warnings": ["Under this face, InGaSb₂'s ordered cell has planes with unlike shares of In and Ga, where a random alloy's are alike. So its bare levels and the values belong to this ordering and ending, and needn't be the alloy's.", "InGaSb₂ is a small ordered cell, which stands for a crystal whose mixed atoms are usually disordered. Its gap and band edges may differ from a random one's by a few tenths of an eV.", "Nothing tests how far the two crystals would react in time, or whether this interface could be grown. Other faces, endings or oxygen contents can give very different values."], "caution": "Some of these results are doubtful; see the notes after them.", "substrate": {"formula": "LaAlO3", "space_group": "R-3c", "lattice_lengths_A": [5.35, 5.35, 13.066], "face": "(10-14)", "cells_in_the_ending": 1, "outer_planes_before_relaxing": "O₂, La₂Al₂O₂ at 1.3 Å, O₄ at 2.6 Å (the cut goes through a plane of O₄, and leaves it partly filled, with O₂)", "on_the_relaxed_bare_face": "each element's outermost atom lies at a depth of 0.0 Å for O, 0.9 Å for La and 1.1 Å for Al", "hse06_gap_eV": 5.24, "r2scan_rvv10_gap_without_spin_orbit_coupling_eV": 4.34, "spin_orbit_coupling_included": true, "bare_ionisation_energy_eV": 7.54, "bare_electron_affinity_eV": 2.3}, "film": {"formula": "InGaSb2", "space_group": "P-4m2", "lattice_lengths_A": [4.445, 4.445, 6.388], "face": "(100)", "cells_in_the_ending": 1, "outer_planes_before_relaxing": "InSb, GaSb at 2.2 Å", "on_the_relaxed_bare_face": "each element's outermost atom lies at a depth of 0.0 Å for Sb, 0.7 Å for In and 2.4 Å for Ga", "note": "The lattice lengths are the unstrained crystal's, and the bare levels the strained film's.", "hse06_gap_eV": 0.11, "r2scan_rvv10_gap_without_spin_orbit_coupling_eV": 0.06, "spin_orbit_coupling_included": true, "bare_ionisation_energy_eV": 4.35, "bare_electron_affinity_eV": 4.23}, "fit": "3 cells of InGaSb₂(100) on 2 of LaAlO₃(10-14), with [011] along [20-2-1], in 80.9 Å² and 200 atoms; the film is strained by −1.8% and −3.4% in the plane and +2.1% along its normal", "values": {"valence_offset_eV": 3.77, "conduction_offset_eV": -1.36, "work_of_separation_J_per_m2": 0.69, "shortest_distance_across_A": 2.2, "interface_dipole_eV": 0.57, "alignment": "straddling (type I), with the lower conduction edge in InGaSb₂ and the higher valence edge in InGaSb₂"}, "standard_errors": {}, "definitions": {"valence_offset_eV": "The film's valence edge less the substrate's.", "conduction_offset_eV": "The film's conduction edge less the substrate's.", "work_of_separation_J_per_m2": "The energy to part the interface into two relaxed slabs, with the film still strained.", "shortest_distance_across_A": "The shortest distance between an atom of the substrate and one of the film.", "interface_dipole_eV": "How far joining raises the film's levels against the substrate's, from where a common vacuum level puts them."}, "search": ["the learned potential PET-MAD, with D3's dispersion, relaxed 128 placings of 6 pairs of endings, and has a work of separation of 0.77 J/m² for this one", "LaAlO₃ ends, before relaxing and in one cell of its face, in O₂, La₂Al₂O₂ at 1.3 Å, O₄ at 2.6 Å (the cut goes through a plane of O₄, and leaves it partly filled, with O₂)", "InGaSb₂ ends, before relaxing and in one cell of its face, in InSb, GaSb at 2.2 Å", "InGaSb₂'s indices are on its ordered cell's axes, and its (100) is the (110) face of its parent zincblende"], "other_endings": ["in the same DFT with InGaSb₂ ending in GaSb, InSb at 2.2 Å, which ranks 0.04 J/m² behind: valence offset +3.90 eV, conduction offset −1.23 eV, dipole +0.87 eV and work of separation 0.65 J/m², with a bare ionisation energy of 4.51 eV for InGaSb₂ and Ga–O nearest across (its joined cell's furthest atom, of Ga, moved 0.82 Å)", "in the same DFT with LaAlO₃ ending in O₂, La₂Al₂O₂ at 1.4 Å, O₄ at 2.7 Å (the cut goes through a plane of O₄, and leaves it partly filled, with O₂), which ranks 0.10 J/m² behind: valence offset +3.83 eV, conduction offset −1.30 eV, dipole +0.52 eV and work of separation 0.70 J/m², with a bare ionisation energy of 7.66 eV for LaAlO₃ and In–O nearest across (its joined cell's furthest atom, of In, moved 0.73 Å)"], "bonding": "shortest distance across 2.20 Å (In–O, the film's atom first); contacts within 1.17 times their covalent radii and 0.7 Å of both atoms' shortest: In–O 3.7 per nm² at 2.20–2.27 Å, Sb–La 4.9 per nm² at 3.23–3.81 Å", "structure": {"cell_A": [[0.0, 7.558, 0.0], [-10.699, 0.0, 0.0], [0.0, 0.0, 56.0]], "symbols": "O O La La Al Al O O O O O O La La Al Al O O O O O O La La Al Al O O O O O O La La Al Al O O O O O O La La Al Al O O O O O O La La Al Al O O O O O O La La Al Al O O O O O O La La Al Al O O O O O O La La Al Al O O O O O O La La Al Al O O O O O O La La Al Al O O O O O O La La Al Al O O O O O O La La Al Al O O O O O O La La Al Al O O O O Ga Sb In Sb Ga Sb In Sb Ga Sb In Sb Ga Sb In Sb Ga Sb In Sb Ga Sb In Sb Ga Sb In Sb Ga Sb In Sb Ga Sb In Sb Ga Sb In Sb Ga Sb In Sb Ga Sb In Sb Ga Sb In Sb Ga Sb In Sb Ga Sb In Sb", "substrate_atoms": 140, "positions_from_the_learned_potential_A": [[-3.67, 3.75, 7.6], [-1.68, 7.53, 7.6], [-2.68, 1.84, 8.55], [-2.67, 5.62, 8.55], [-0.21, 7.52, 8.69], [-10.49, 3.74, 8.69], [-5.31, 1.84, 8.57], [-0.03, 5.63, 8.57], [-1.44, 3.7, 9.7], [-3.91, 7.48, 9.7], [-1.19, 0.0, 10.2], [-4.16, 3.78, 10.2], [-0.01, 5.63, 11.3], [-10.69, 1.85, 11.3], [-2.67, 3.74, 11.28], [-2.68, 7.52, 11.28], [-2.6, 5.63, 11.28], [-2.75, 1.85, 11.28], [-4.13, 7.45, 12.5], [-1.22, 3.67, 12.49], [-3.88, 3.82, 12.76], [-1.47, 0.04, 12.76], [-2.67, 1.86, 13.96], [-2.67, 5.64, 13.96], [-0.0, 7.53, 13.96], [-0.0, 3.75, 13.96], [-5.2, 1.86, 13.96], [-0.15, 5.64, 13.96], [-1.41, 3.65, 15.22], [-3.94, 7.43, 15.22], [-1.26, 0.08, 15.37], [-4.09, 3.86, 15.37], [-0.0, 5.65, 16.63], [-0.0, 1.87, 16.63], [-2.67, 3.76, 16.63], [-2.67, 7.54, 16.63], [-2.52, 5.65, 16.63], [-2.83, 1.87, 16.63], [-4.09, 7.43, 17.89], [-1.26, 3.65, 17.89], [-3.94, 3.87, 18.04], [-1.41, 0.09, 18.04], [-2.67, 1.88, 19.3], [-2.67, 5.65, 19.3], [-0.0, 7.54, 19.3], [-0.0, 3.76, 19.3], [-5.2, 1.88, 19.3], [-0.15, 5.65, 19.3], [-1.46, 3.68, 20.52], [-3.9, 7.48, 20.54], [-1.23, 0.07, 20.79], [-4.12, 3.83, 20.79], [-10.69, 5.67, 21.94], [-0.0, 1.9, 21.94], [-2.67, 3.78, 22.0], [-2.68, 7.54, 22.01], [-2.59, 5.66, 22.0], [-2.75, 1.88, 22.04], [-4.1, 7.47, 23.16], [-1.21, 3.77, 23.1], [-3.84, 3.82, 23.64], [-1.5, 0.03, 23.66], [-2.75, 1.89, 24.78], [-2.66, 5.69, 24.78], [-5.26, 7.51, 24.52], [-5.52, 3.75, 24.6], [-5.32, 1.83, 24.54], [-10.68, 5.69, 24.66], [-1.47, 3.8, 25.73], [-4.06, 7.41, 25.89], [-9.02, 3.75, 7.6], [-7.03, 7.53, 7.6], [-8.03, 1.84, 8.55], [-8.02, 5.62, 8.55], [-5.56, 7.52, 8.69], [-5.14, 3.74, 8.69], [-10.66, 1.84, 8.57], [-5.38, 5.63, 8.57], [-6.79, 3.7, 9.7], [-9.26, 7.48, 9.7], [-6.54, 0.0, 10.2], [-9.51, 3.78, 10.2], [-5.36, 5.63, 11.3], [-5.34, 1.85, 11.3], [-8.02, 3.74, 11.28], [-8.03, 7.52, 11.28], [-7.95, 5.63, 11.28], [-8.1, 1.85, 11.28], [-9.48, 7.45, 12.5], [-6.57, 3.67, 12.49], [-9.23, 3.82, 12.76], [-6.82, 0.04, 12.76], [-8.02, 1.86, 13.96], [-8.02, 5.64, 13.96], [-5.35, 7.53, 13.96], [-5.35, 3.75, 13.96], [-10.55, 1.86, 13.96], [-5.5, 5.64, 13.96], [-6.76, 3.65, 15.22], [-9.29, 7.43, 15.22], [-6.61, 0.08, 15.37], [-9.44, 3.86, 15.37], [-5.35, 5.65, 16.63], [-5.35, 1.87, 16.63], [-8.02, 3.76, 16.63], [-8.02, 7.54, 16.63], [-7.87, 5.65, 16.63], [-8.17, 1.87, 16.63], [-9.44, 7.43, 17.89], [-6.61, 3.65, 17.89], [-9.29, 3.87, 18.04], [-6.76, 0.09, 18.04], [-8.02, 1.88, 19.3], [-8.02, 5.65, 19.3], [-5.35, 7.54, 19.3], [-5.35, 3.76, 19.3], [-10.55, 1.88, 19.3], [-5.5, 5.65, 19.3], [-6.81, 3.69, 20.48], [-9.25, 7.47, 20.5], [-6.58, 0.06, 20.75], [-9.48, 3.84, 20.75], [-5.36, 5.66, 21.95], [-5.33, 1.87, 21.93], [-8.0, 3.78, 21.94], [-8.04, 7.54, 21.95], [-7.95, 5.66, 21.94], [-8.11, 1.88, 21.96], [-9.52, 7.52, 23.07], [-6.49, 3.71, 23.02], [-9.24, 3.85, 23.48], [-6.82, 7.55, 23.48], [-8.01, 1.93, 24.54], [-8.02, 5.65, 24.72], [-10.54, 0.04, 24.59], [-0.12, 3.8, 24.52], [-10.63, 1.94, 24.58], [-5.47, 5.64, 24.59], [-7.06, 3.68, 25.55], [-9.02, 0.13, 25.65], [-5.36, 1.95, 47.52], [-4.27, 7.28, 48.4], [-5.05, 6.18, 45.9], [-4.27, 3.5, 45.71], [-5.11, 2.32, 43.51], [-4.17, 7.42, 43.51], [-5.1, 6.1, 41.24], [-4.3, 3.46, 41.24], [-5.11, 2.32, 38.98], [-4.17, 7.42, 38.97], [-5.1, 6.1, 36.71], [-4.3, 3.46, 36.71], [-5.11, 2.32, 34.44], [-4.17, 7.42, 34.44], [-5.09, 6.16, 32.14], [-4.33, 3.5, 32.14], [-5.14, 2.51, 29.77], [-4.13, 0.06, 29.98], [-4.86, 6.37, 27.65], [-4.32, 3.6, 27.47], [-8.93, 4.47, 47.52], [-7.83, 2.24, 48.4], [-8.62, 1.14, 45.9], [-7.84, 6.02, 45.71], [-8.67, 4.84, 43.51], [-7.74, 2.38, 43.51], [-8.67, 1.06, 41.24], [-7.87, 5.98, 41.24], [-8.67, 4.84, 38.98], [-7.74, 2.38, 38.97], [-8.67, 1.06, 36.71], [-7.87, 5.98, 36.71], [-8.67, 4.84, 34.44], [-7.74, 2.38, 34.44], [-8.61, 1.1, 32.11], [-7.84, 6.0, 32.28], [-8.53, 4.76, 30.09], [-7.79, 2.28, 29.73], [-9.09, 0.47, 27.83], [-7.6, 5.79, 27.94], [-1.8, 6.99, 47.52], [-0.7, 4.76, 48.4], [-1.48, 3.66, 45.9], [-0.7, 0.98, 45.71], [-1.54, 7.36, 43.51], [-0.6, 4.9, 43.51], [-1.54, 3.58, 41.24], [-0.73, 0.94, 41.24], [-1.54, 7.36, 38.98], [-0.6, 4.9, 38.97], [-1.54, 3.58, 36.71], [-0.73, 0.94, 36.71], [-1.54, 7.36, 34.44], [-0.6, 4.9, 34.44], [-1.54, 3.59, 32.14], [-0.68, 0.95, 32.2], [-1.55, 7.32, 29.99], [-0.48, 4.88, 29.9], [-1.59, 3.34, 27.85], [-1.09, 0.59, 27.55]], "relaxed_positions_A": [[-3.67, 3.75, 7.6], [-1.68, 7.53, 7.6], [-2.68, 1.84, 8.55], [-2.67, 5.62, 8.55], [-0.21, 7.52, 8.69], [-10.49, 3.74, 8.69], [-5.31, 1.84, 8.57], [-0.03, 5.63, 8.57], [-1.44, 3.7, 9.7], [-3.91, 7.48, 9.7], [-1.19, 0.0, 10.2], [-4.16, 3.78, 10.2], [-0.01, 5.63, 11.3], [-10.69, 1.85, 11.3], [-2.67, 3.74, 11.28], [-2.68, 7.52, 11.28], [-2.6, 5.63, 11.28], [-2.75, 1.85, 11.28], [-4.13, 7.45, 12.5], [-1.22, 3.67, 12.49], [-3.88, 3.82, 12.76], [-1.47, 0.04, 12.76], [-2.67, 1.86, 13.96], [-2.67, 5.64, 13.96], [0.0, 7.53, 13.96], [0.0, 3.75, 13.96], [-5.2, 1.86, 13.96], [-0.15, 5.64, 13.96], [-1.41, 3.65, 15.22], [-3.94, 7.43, 15.22], [-1.26, 0.08, 15.37], [-4.09, 3.86, 15.37], [0.0, 5.65, 16.63], [0.0, 1.87, 16.63], [-2.67, 3.76, 16.63], [-2.67, 7.54, 16.63], [-2.52, 5.65, 16.63], [-2.83, 1.87, 16.63], [-4.09, 7.43, 17.89], [-1.26, 3.65, 17.89], [-3.94, 3.87, 18.04], [-1.41, 0.09, 18.04], [-2.67, 1.88, 19.3], [-2.67, 5.65, 19.3], [0.0, 7.54, 19.3], [0.0, 3.76, 19.3], [-5.2, 1.88, 19.3], [-0.15, 5.65, 19.3], [-1.47, 3.68, 20.51], [-3.89, 7.48, 20.53], [-1.22, 0.07, 20.79], [-4.13, 3.84, 20.79], [-10.7, 5.68, 21.97], [-0.0, 1.9, 21.96], [-2.67, 3.78, 22.01], [-2.67, 7.55, 22.01], [-2.59, 5.67, 22.0], [-2.75, 1.88, 22.04], [-4.1, 7.48, 23.16], [-1.2, 3.78, 23.1], [-3.84, 3.82, 23.63], [-1.49, 0.03, 23.65], [-2.75, 1.88, 24.81], [-2.67, 5.68, 24.77], [-5.25, 7.52, 24.53], [-5.51, 3.75, 24.61], [-5.32, 1.84, 24.55], [-10.68, 5.69, 24.66], [-1.48, 3.81, 25.74], [-4.04, 7.42, 25.89], [-9.02, 3.75, 7.6], [-7.03, 7.53, 7.6], [-8.03, 1.84, 8.55], [-8.02, 5.62, 8.55], [-5.56, 7.52, 8.69], [-5.14, 3.74, 8.69], [-10.66, 1.84, 8.57], [-5.38, 5.63, 8.57], [-6.79, 3.7, 9.7], [-9.26, 7.48, 9.7], [-6.54, 0.0, 10.2], [-9.51, 3.78, 10.2], [-5.36, 5.63, 11.3], [-5.34, 1.85, 11.3], [-8.02, 3.74, 11.28], [-8.03, 7.52, 11.28], [-7.95, 5.63, 11.28], [-8.1, 1.85, 11.28], [-9.48, 7.45, 12.5], [-6.57, 3.67, 12.49], [-9.23, 3.82, 12.76], [-6.82, 0.04, 12.76], [-8.02, 1.86, 13.96], [-8.02, 5.64, 13.96], [-5.35, 7.53, 13.96], [-5.35, 3.75, 13.96], [-10.55, 1.86, 13.96], [-5.5, 5.64, 13.96], [-6.76, 3.65, 15.22], [-9.29, 7.43, 15.22], [-6.61, 0.08, 15.37], [-9.44, 3.86, 15.37], [-5.35, 5.65, 16.63], [-5.35, 1.87, 16.63], [-8.02, 3.76, 16.63], [-8.02, 7.54, 16.63], [-7.87, 5.65, 16.63], [-8.17, 1.87, 16.63], [-9.44, 7.43, 17.89], [-6.61, 3.65, 17.89], [-9.29, 3.87, 18.04], [-6.76, 0.09, 18.04], [-8.02, 1.88, 19.3], [-8.02, 5.65, 19.3], [-5.35, 7.54, 19.3], [-5.35, 3.76, 19.3], [-10.55, 1.88, 19.3], [-5.5, 5.65, 19.3], [-6.82, 3.69, 20.48], [-9.24, 7.47, 20.5], [-6.57, 0.07, 20.75], [-9.48, 3.84, 20.76], [-5.36, 5.66, 21.97], [-5.33, 1.87, 21.95], [-8.0, 3.78, 21.94], [-8.04, 7.54, 21.96], [-7.94, 5.66, 21.94], [-8.11, 1.89, 21.96], [-9.53, 7.52, 23.08], [-6.49, 3.72, 23.03], [-9.23, 3.85, 23.5], [-6.81, 7.56, 23.5], [-8.01, 1.93, 24.57], [-8.02, 5.65, 24.72], [-10.53, 0.04, 24.61], [-0.13, 3.8, 24.53], [-10.64, 1.94, 24.58], [-5.45, 5.65, 24.59], [-7.05, 3.69, 25.56], [-9.02, 0.13, 25.66], [-5.36, 1.97, 47.56], [-4.26, 7.29, 48.44], [-5.04, 6.19, 45.94], [-4.26, 3.51, 45.75], [-5.1, 2.33, 43.55], [-4.16, 7.43, 43.55], [-5.1, 6.12, 41.28], [-4.29, 3.47, 41.28], [-5.1, 2.33, 39.02], [-4.16, 7.43, 39.01], [-5.1, 6.12, 36.75], [-4.29, 3.47, 36.75], [-5.1, 2.33, 34.48], [-4.16, 7.43, 34.48], [-5.09, 6.16, 32.19], [-4.31, 3.51, 32.17], [-5.15, 2.51, 29.83], [-4.16, 0.05, 30.0], [-4.91, 6.37, 27.66], [-4.31, 3.61, 27.51], [-8.92, 4.49, 47.56], [-7.82, 2.26, 48.44], [-8.61, 1.15, 45.94], [-7.83, 6.03, 45.75], [-8.67, 4.85, 43.55], [-7.73, 2.39, 43.55], [-8.66, 1.08, 41.28], [-7.86, 5.99, 41.28], [-8.67, 4.85, 39.02], [-7.73, 2.39, 39.01], [-8.66, 1.08, 36.75], [-7.86, 5.99, 36.75], [-8.67, 4.85, 34.48], [-7.73, 2.39, 34.48], [-8.61, 1.11, 32.15], [-7.84, 6.02, 32.32], [-8.54, 4.77, 30.16], [-7.79, 2.3, 29.77], [-9.06, 0.5, 27.9], [-7.67, 5.75, 27.93], [-1.79, 7.0, 47.56], [-0.69, 4.77, 48.44], [-1.48, 3.67, 45.94], [-0.7, 0.99, 45.75], [-1.53, 7.37, 43.55], [-0.6, 4.91, 43.55], [-1.53, 3.6, 41.28], [-0.73, 0.95, 41.28], [-1.53, 7.37, 39.02], [-0.6, 4.91, 39.01], [-1.53, 3.6, 36.75], [-0.73, 0.95, 36.75], [-1.53, 7.37, 34.48], [-0.6, 4.91, 34.48], [-1.53, 3.59, 32.18], [-0.68, 0.95, 32.23], [-1.57, 7.32, 30.04], [-0.49, 4.9, 29.94], [-1.58, 3.37, 27.89], [-1.07, 0.61, 27.6]], "largest_force_eV_per_A": 0.02}, "notes_on_the_results": {"warnings": ["LaAlO₃'s bare levels, and so the dipole, are those of its partly filled plane, and may be far from a real surface's. So may the line-up, where the crystals hardly bond.", "r²SCAN inverts InGaSb₂'s bands, at least with spin–orbit coupling, so its shifts are those of its p and s levels at Γ, which were told apart once beforehand. Its edges are less sure for that."]}, "run_times": ["structure search with the learned potential PET-MAD and D3 (200 atoms): 1,402 s on 16 vCPUs (AMD EPYC).", "r²SCAN+rVV10 potentials and edges of a bulk crystal in our DFT code, 2 runs (4 to 10 atoms): 4 to 9 s each on 16 vCPUs (AMD EPYC, Intel Xeon).", "HSE06 band edges of a bulk crystal in our DFT code, 2 runs (4 to 10 atoms): 6 s each on 16 vCPUs (AMD EPYC).", "r²SCAN+rVV10 relaxation of a slab in our DFT code, 7 runs (60 to 200 atoms): 57 to 876 s each on 16 vCPUs (AMD EPYC).", "r²SCAN+rVV10 single point of a slab in our DFT code, 7 runs (60 to 200 atoms): 36 to 399 s each on 16 vCPUs (AMD EPYC, Intel Xeon)."]}